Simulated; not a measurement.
{"formula": "AgInGa4Te8", "space_group": "C2", "property": "phonon spectrum", "method": {"name": "harmonic phonons by finite displacements in r²SCAN+rVV10", "program": "The DFT code for the forces and phonopy 4.13 for the interpolation, with our own scripts for the force constants and sums", "known_error": "In our tests of r²SCAN on insulators without moments, the highest optical frequency at Γ, without any longitudinal shift, was typically 1.3% from the measured one (91 crystals) and the entropy at 298 K 1.2% (62), with nine in ten within about 6 and 4%, but one soft polar mode was 30% too low."}, "notes": ["The force constants are from frozen waves at 6 distinct wavevectors, on a superlattice that is at least 14 Å across.", "The LO–TO splitting is from Born charges and ε∞ found by perturbation theory with r²SCAN.", "The optical frequencies at Γ are without the shift of the longitudinal modes.", "The sums over the modes are given whether or not the crystal survives to each temperature, and leave out anharmonicity and thermal expansion.", "An instability between the calculated wavevectors could be missed, as could a weak one to a uniform strain.", "The Debye temperature is that of a Debye spectrum with the same mean frequency, and can lie far from the usual one, which rests on the sound waves.", "The dispersion's lines are in the reciprocal axes of the conventional cell, and run from Γ up to the wave that doubles the primitive cell. A point with * is interpolated, which is least sure for the lowest branches, and can make a real mode imaginary. At ζ = 0 the longitudinal modes have their shift for that direction.", "Wavevectors q are in the reciprocal axes of the conventional cell. After ≡ comes the shortest equivalent one.", "The values leave out spin–orbit coupling.", "The remaining notes are on the crystal's structure and ground state.", "r²SCAN+rVV10 puts Cu's and Ag's filled d levels too high, so such a compound's gap is typically 0.6 to 1.1 eV too narrow, and can close.", "With spin–orbit coupling a gap in r²SCAN+rVV10 is usually too narrow, so it needn't be nearer the real one than the gap without."], "values": {"has_imaginary_modes": false, "highest_frequency_cm-1": 232, "optical_frequencies_at_gamma_cm-1": [31, 35, 40, 41, 46, 52, 52, 54, 65, 68, 69, 73, 78, 92, 96, 101, 118, 124, 128, 129, 133, 134, 139, 146, 160, 161, 162, 166, 169, 175, 176, 200, 203, 211, 213, 218, 223, 223, 224], "highest_longitudinal_frequency_at_gamma_cm-1": 232, "frequencies_at_zone_boundary_cm-1": {"q = (0, 0, 1/2)": [26, 26, 36, 39, 43, 44, 47, 49, 50, 54, 57, 63, 66, 68, 73, 74, 91, 92, 105, 108, 120, 126, 130, 131, 137, 139, 140, 160, 162, 165, 168, 171, 175, 176, 202, 206, 209, 215, 216, 219, 225, 229], "q = (1/2, 1/2, 0)": [27, 29, 30, 33, 43, 44, 51, 51, 54, 55, 61, 66, 68, 71, 72, 73, 88, 90, 105, 111, 121, 125, 126, 129, 131, 139, 144, 159, 162, 165, 167, 171, 174, 182, 202, 206, 212, 213, 215, 222, 226, 232], "q = (1, 0, 0) ≡ (0, 1, 0)": [33, 34, 37, 40, 42, 44, 46, 48, 49, 51, 55, 61, 63, 65, 69, 74, 74, 95, 102, 118, 122, 124, 129, 133, 134, 143, 147, 158, 160, 165, 169, 173, 173, 179, 207, 209, 210, 211, 221, 225, 227, 232], "q = (1/2, 1/2, 1/2)": [34, 36, 42, 45, 46, 46, 51, 54, 59, 61, 62, 64, 68, 69, 75, 76, 86, 87, 103, 111, 113, 115, 128, 129, 132, 140, 142, 160, 160, 163, 168, 170, 177, 180, 202, 207, 209, 212, 217, 218, 227, 232], "q = (1, 0, 1/2) ≡ (0, 1, 1/2)": [36, 40, 40, 42, 43, 46, 50, 51, 55, 57, 60, 62, 63, 66, 67, 73, 86, 89, 109, 116, 121, 122, 122, 125, 129, 140, 147, 162, 162, 164, 169, 170, 178, 180, 205, 205, 212, 214, 219, 219, 227, 232]}, "dispersion_cm-1": {"(ζ, 0, 0)": {"ζ = 0": [0, 0, 0, 31, 35, 40, 41, 46, 52, 53, 54, 65, 68, 69, 73, 78, 92, 96, 101, 118, 124, 128, 129, 133, 135, 139, 146, 160, 162, 163, 167, 169, 175, 181, 200, 206, 212, 213, 218, 223, 223, 231], "ζ = 1/2*": [26, 37, 38, 41, 45, 46, 49, 49, 52, 56, 59, 62, 65, 67, 68, 73, 88, 91, 105, 115, 121, 123, 127, 129, 134, 141, 142, 159, 163, 165, 167, 171, 174, 182, 203, 207, 209, 213, 216, 222, 227, 231], "ζ = 1": [33, 34, 37, 40, 42, 44, 46, 48, 49, 51, 55, 61, 63, 65, 69, 74, 74, 95, 102, 118, 122, 124, 129, 133, 134, 143, 147, 158, 160, 165, 169, 173, 173, 179, 207, 209, 210, 211, 221, 225, 227, 232]}, "(0, ζ, 0)": {"ζ = 0": [0, 0, 0, 31, 35, 40, 41, 46, 52, 52, 54, 65, 68, 69, 73, 78, 93, 96, 101, 118, 124, 127, 129, 134, 134, 139, 147, 160, 161, 166, 169, 173, 175, 176, 200, 203, 211, 217, 222, 223, 224, 224], "ζ = 1/2*": [24, 26, 37, 40, 40, 40, 43, 49, 50, 52, 56, 59, 60, 61, 68, 70, 82, 101, 106, 122, 122, 127, 128, 132, 134, 137, 148, 158, 162, 165, 172, 172, 174, 177, 203, 205, 211, 214, 222, 224, 225, 228], "ζ = 1": [33, 34, 37, 40, 42, 44, 46, 48, 49, 51, 55, 61, 63, 65, 69, 74, 74, 95, 102, 118, 122, 124, 129, 133, 134, 143, 147, 158, 160, 165, 169, 173, 173, 179, 207, 209, 210, 211, 221, 225, 227, 232]}, "(0, 0, ζ)": {"ζ = 0": [0, 0, 0, 31, 35, 40, 41, 46, 52, 53, 54, 65, 68, 69, 73, 78, 92, 96, 101, 118, 124, 128, 129, 133, 134, 139, 146, 161, 162, 163, 168, 172, 175, 176, 200, 206, 213, 215, 218, 223, 224, 228], "ζ = 1/4*": [14, 20, 28, 32, 40, 43, 45, 48, 51, 54, 56, 62, 64, 70, 72, 78, 91, 93, 102, 114, 123, 125, 131, 132, 136, 138, 144, 160, 162, 164, 168, 173, 175, 176, 201, 206, 211, 215, 217, 221, 225, 229], "ζ = 1/2": [26, 26, 36, 39, 43, 44, 47, 49, 50, 54, 57, 63, 66, 68, 73, 74, 91, 92, 105, 108, 120, 126, 130, 131, 137, 139, 140, 160, 162, 165, 168, 171, 175, 176, 202, 206, 209, 215, 216, 219, 225, 229]}}, "density_of_states": {"bin_width_cm-1": 20, "percent_of_modes": [0, 8, 17, 13, 4, 6, 12, 4, 14, 1, 13, 6]}, "mean_frequency_cm-1": 120, "mean_frequency_by_element_cm-1": {"Ag": 85, "In": 115, "Ga": 159, "Te": 106}, "debye_temperature_of_the_mean_frequency_K": 231, "widest_gap_cm-1": 18, "branch_groups": [{"branches": 27, "range_cm-1": [0, 148], "kinetic_energy_percent": {"Te": 70, "Ga": 14, "Ag": 11}}, {"branches": 7, "range_cm-1": [158, 182], "kinetic_energy_percent": {"Te": 42, "Ga": 37, "In": 21}}, {"branches": 8, "range_cm-1": [200, 232], "kinetic_energy_percent": {"Ga": 70, "Te": 29}}], "zero_point_energy_meV_per_atom": 22.4, "vibrational_free_energy_meV_per_atom": {"50 K": 21, "100 K": 14, "200 K": -14, "298 K": -54, "600 K": -219, "1000 K": -498}, "vibrational_entropy_J_per_K_mol_atoms": {"50 K": 8.3, "100 K": 19.0, "200 K": 33.8, "298 K": 43.3, "600 K": 60.4, "1000 K": 73.1}, "isochoric_heat_capacity_J_per_K_mol_atoms": {"50 K": 11.7, "100 K": 19.0, "200 K": 23.1, "298 K": 24.1, "600 K": 24.7, "1000 K": 24.9}, "isochoric_specific_heat_at_298_K_J_per_g_K": 0.221, "mean_on_site_force_constant_N_per_m": {"Ag": 58, "In": 111, "Ga": 123, "Te": 108}, "rms_displacement_along_one_axis_at_298_K_Å": {"Ag": 0.154, "In": 0.122, "Ga": 0.123, "Te": 0.12}, "rms_displacement_along_one_axis_at_0_K_Å": {"Ag": 0.05, "In": 0.043, "Ga": 0.047, "Te": 0.042}, "rms_displacement_by_axis_at_298_K_Å": {"Ag": {"a": 0.156, "b": 0.153, "c": 0.152}, "In": {"a": 0.118, "b": 0.129, "c": 0.118}, "Ga": {"a": 0.126, "b": 0.117, "c": 0.124}, "Te": {"a": 0.121, "b": 0.119, "c": 0.119}}}, "structure": {"cell": {"a": 8.652, "b": 11.828, "c": 8.65, "beta": 90.25}, "sites": [["Ag", "2a", 0, 0, 0], ["In", "2b", 0, 0.5052, 0.5], ["Ga", "2a", 0, 0.5145, 0], ["Ga", "2b", 0, 0.99, 0.5], ["Ga", "4c", 0.2379, 0.7528, 0.2463], ["Te", "4c", 0.0079, 0.366, 0.2352], ["Te", "4c", 0.0204, 0.8635, 0.7429], ["Te", "4c", 0.2319, 0.1395, 0.4861], ["Te", "4c", 0.2452, 0.6398, 0.9879]], "relaxed_in": "r²SCAN+rVV10", "starting_structure": "a guess, made by putting other elements into another crystal's structure, and relaxing or resizing it with learned potentials"}, "ground_state": {"method": "r²SCAN+rVV10", "program": "dft", "energy_above_hull_meV_per_atom": 0, "magnetic_order": "none"}, "notes_on_the_results": {"notes": ["The zone's boundary is listed only where a wave doubles the cell. The softest mode there has 66% of its kinetic energy on Te, 20% on Ga and 13% on In, and moves the atoms mostly along a."]}, "run_times": {"this_property": ["r²SCAN+rVV10 single point, 196 runs: from 30 s (14 atoms, 128 k-points) to 3.8 min (28 atoms, 64 k-points) on 16 vCPUs (Intel Xeon), summing to 5.4 h.", "r²SCAN DFPT permittivity and Born charges with their ground state (14 atoms, 96 k-points, further k-points of its own for the field's response): 12 min on 16 vCPUs (Intel Xeon).", "phonopy, phonon spectrum and thermal properties from given force constants (14 atoms): 3 s on 4 vCPUs (AMD EPYC).", "phonopy, phonon density of states from given force constants (14 atoms): 2 s on 4 vCPUs (AMD EPYC).", "phonopy, phonon dispersion from given force constants (14 atoms): 3 s on 4 vCPUs (AMD EPYC).", "Together these used 89 vCPU-hours."]}}